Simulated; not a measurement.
{"property": "ideal tensile strength", "host": "SiO2", "host_structure": "rutile-type", "load": "tension along [1 1 0]", "series": ["Ideal strengths of rutile-type SiO2", "The ideal strength of rutile-type crystals in tension along [1 1 0]"], "definition": "The crystal is stretched along [1 1 0], which is z, with its atoms and the other five stresses relaxed. The x axis is along [0 0 1]. The ideal strength is the first peak of the true stress against the engineering strain, along a path that keeps the cell's periodicity and the symmetry that the load leaves. It is an upper bound for a crystal with no defects, and real ones usually fail far below it.", "method": "r²SCAN, PBEsol and RPBE each relaxed the crystal and followed its own path, in VASP 6.6.1 (a patched build), in a cell of 6 atoms with 432 k-points and Gaussian smearing of 0.07 eV. All values are from plane waves to 600 eV and the PAW datasets Si and O_GW_new. Stresses were corrected for the basis's Pulay stress. An optimiser of ours relaxed whatever the load's symmetry leaves free, until what was left should change the stress by about 1% or 0.02 GPa, though a point, even the peak, can be some 6% high where the crystal is about to give way. The highest point was then nudged, within that symmetry, and relaxed again more tightly. A fall of under 2% or 0.03 GPa isn't counted as a peak. The peak is the highest calculated point, so its strain can be off by half a step, and its stress can be about 2% low. HSE06 is a single point at r²SCAN's peak, on 64 k-points. Its stress is the slope of its energy along that path, with r²SCAN's change to the finer mesh added, so it only estimates its own peak. The runs had no spin. r²SCAN's path was tested near its highest stress, and further back if it was unstable there. The test took the phonons by finite displacements (Phonopy), at the 4 wavevectors of a supercell of 24 atoms with 32 k-points, and long waves in every direction from the elastic constants under that stress. It misses instabilities at other wavevectors, and any that has healed by that strain. Wavevectors are in the conventional cell's reciprocal vectors. A long wave's stiffness isn't given where a phonon at Γ is imaginary. Gaps are those on the k-mesh. There is no spin–orbit coupling, zero-point motion or temperature.", "known_errors": "On the cases calculated so far, the main method missed its check against published measurements, most of them taken from abstracts or at second hand: the limit in tension should be at least the strength of the best whiskers, nanowires and sheets, and was 2.4 times that at the median of 31 axes. But it was over 10% below in 5, mostly fcc metals along [1 1 0], whose measurements are themselves doubtful. Over all, the order was right in 84% of the pairs whose measurements differ by over 30%. In a sample of cases, a finer k-mesh with less smearing moved most peaks by under 1%, but several metals' by up to 7%. Where a curve pauses, the mesh can also decide whether that pause counts as the first peak, and so change the value severalfold. Single points in a second code, our DFT code, on the same structures gave most peak stresses within 2%, and all over 1 GPa within 6%. Where PBEsol's peak was estimated in the same way as HSE06's, as a test, it missed that functional's own by 1% at the median, but by over 10% in a few cases.", "peak_stress_GPa": {"r2SCAN": 35.8, "PBEsol": 34.5, "RPBE": 24.8, "HSE06": 35.1}, "agreement": "The methods span 11 GPa, or 34% of their mean size.", "strain_at_the_peak_percent": {"r2SCAN": 15.0, "PBEsol": 15.0, "RPBE": 12.5}, "how_the_path_ends": {"r2SCAN, PBEsol and RPBE": "The stress passes through a smooth peak."}, "earlier_instability": "In r²SCAN the path becomes unstable at about 4.9% strain and 22.4 GPa, which is 63% of its highest stress, by a soft phonon at q = (0, 0, 0.5). Beyond that the crystal would leave this path. It may fail there, or turn into a less symmetric form that carries more, which wasn't followed.", "peak_stress_over_modulus_under_this_load_r2SCAN": 0.061, "unstrained_crystal": {"space_group": "P4_2/mnm (136)", "conventional_cell_to_which_the_indices_refer": {"r2SCAN": {"a_ang": 4.186, "c_ang": 2.67}, "PBEsol": {"a_ang": 4.197, "c_ang": 2.681}, "RPBE": {"a_ang": 4.272, "c_ang": 2.697}}, "modulus_under_this_load_from_the_elastic_constants_r2SCAN_GPa": 592, "the_same_from_a_parabola_through_the_path's_first_three_points_r2SCAN_GPa": 591, "structure_r2SCAN": {"cell_ang": [[0.0, 2.96, 2.96], [0.0, -2.96, 2.96], [2.67, 0.0, 0.0]], "atoms_ang": ["Si 0.000 0.000 0.000", "Si 1.335 0.000 2.960", "O 0.000 0.000 1.813", "O 0.000 0.000 4.107", "O 1.335 -1.813 2.960", "O 1.335 1.813 2.960"]}}, "path_r2SCAN": {"columns": ["strain_percent", "stress_GPa", "energy_meV_per_atom", "volume_change_percent", "strain_along_x_percent", "strain_along_y_percent", "the_Si–O_bond_that_stretches_most_ang", "gap_eV"], "rows": ["0.0 | 0.0 | 0.0 | 0.0 | 0.0 | 0.0 | 1.813 | 6.51", "1.0 | 5.63 | 1.4 | 0.8 | -0.3 | 0.1 | 1.835 | 6.41", "2.5 | 13.0 | 8.2 | 2.1 | -0.6 | 0.2 | 1.87 | 6.26", "5.0 | 22.7 | 30.1 | 4.2 | -1.2 | 0.5 | 1.933 | 6.02", "7.5 | 29.4 | 61.9 | 6.5 | -1.8 | 0.9 | 2.0 | 5.8", "10.0 | 33.3 | 100.0 | 8.9 | -2.3 | 1.3 | 2.071 | 5.6", "12.5 | 35.2 | 141.7 | 11.5 | -2.7 | 1.9 | 2.145 | 5.39", "15.0 | 35.8 | 184.8 | 14.2 | -3.1 | 2.5 | 2.22 | 5.21", "17.5 | 35.0 | 227.7 | 17.0 | -3.5 | 3.1 | 2.298 | 5.02", "20.0 | 33.9 | 269.5 | 19.8 | -3.8 | 3.7 | 2.375 | 4.77"]}, "tests_of_stability_r2SCAN": {"columns": ["strain_percent", "lowest_phonon", "stiffness_of_the_softest_long_wave_GPa"], "rows": ["5.0 | 1.45i THz at q = (0, 0, 0.5) | 106.1", "7.5 | 7.63i THz at q = (0, 0, 0.5) | –", "12.5 | 11.17i THz at q = (0, 0, 0.5) | –"]}, "path_PBEsol_strain_percent_and_stress_GPa": "0.0 -0.03; 1.0 5.34; 2.5 12.4; 5.0 21.7; 7.5 28.1; 10.0 31.9; 12.5 33.9; 15.0 34.5; 17.5 33.9; 20.0 32.8", "path_RPBE_strain_percent_and_stress_GPa": "0.0 0.0; 1.0 4.35; 2.5 9.98; 5.0 17.0; 7.5 21.3; 10.0 23.7; 11.2 24.5; 12.5 24.8; 15.0 24.5; 17.5 23.5", "at_the_highest_stress_r2SCAN": {"space_group": "Cmmm (65)", "stresses_xx_yy_zz_yz_xz_xy_GPa_tension_positive": [-0.06, 0.02, 35.8, 0.0, 0.0, 0.0], "bonds_in_the_cell_with_their_lengths_unstrained_and_here_ang": ["2 Si–O: 1.81 to 2.22", "2 Si–O: 1.81 to 1.91", "4 Si–O: 1.76 to 1.75", "4 Si–O: 1.76 to 1.71"], "structure": {"cell_ang": [[0.0, 3.033, 3.404], [0.0, -3.033, 3.404], [2.586, 0.0, 0.0]], "atoms_ang": ["Si 0.000 0.000 0.000", "Si 1.293 0.000 3.404", "O 0.000 0.000 2.220", "O 0.000 0.000 4.588", "O 1.293 -1.910 3.404", "O 1.293 1.910 3.404"]}}, "gaps_there_on_HSE06's_mesh_eV": {"HSE06": 6.32, "r2SCAN": 5.21}, "run_times": ["r²SCAN relaxation of the crystal, in VASP (6 atoms): 101 s on 16 vCPUs (AMD EPYC).", "r²SCAN relaxations along the path, in VASP (6 atoms): 296 s on 16 vCPUs (AMD EPYC).", "HSE06 single point at the peak, in VASP (6 atoms): 87 s on 32 vCPUs (Intel Xeon).", "r²SCAN single point at the peak, in VASP (6 atoms): 12 s on 16 vCPUs (Intel Xeon).", "r²SCAN phonons and stiffness of the unstrained crystal, in VASP (24 atoms): 247 s on 32 vCPUs (AMD EPYC).", "r²SCAN phonons and stiffness of the strained crystal, in VASP, 3 runs (24 atoms): 379 to 436 s each on 32 vCPUs (AMD EPYC).", "PBEsol relaxation of the crystal, in VASP (6 atoms): 21 s on 16 vCPUs (AMD EPYC).", "PBEsol relaxations along the path, in VASP (6 atoms): 546 s on 16 vCPUs (AMD EPYC).", "RPBE relaxation of the crystal, in VASP (6 atoms): 21 s on 16 vCPUs (Intel Xeon).", "RPBE relaxations along the path, in VASP (6 atoms): 137 s on 16 vCPUs (AMD EPYC)."]}